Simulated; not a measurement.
{"series": "Clusters of 2 atoms on bare Ge(100), with buckled dimers (p(2×2))", "what_changes": "the metal", "about": "These values are gathered from the members' own records, and the series may have further members that aren't given here. A pair of members is compared in the methods that have both. The methods disagree on it if two put it in opposite orders, each by more than any stated margin, and it's otherwise too close to tell if one is within that margin. Signs are counted likewise. A percentage is null where the mean size is within the margin. Agreement between methods doesn't show that they're right.", "quantities": [{"quantity": "heaped less flat, for the whole cluster (positive if flat is lower), in eV", "methods_and_checks": ["Slab DFT in our DFT code, on the lowest flat and heaped clusters that a search with learned potentials and DFT found. Each semilocal method relaxed those, and any hybrid's or VASP's values are single points. A positive binding is a gain. One that breaks or much stretches a bond of the slab counts as reacted, and is used only where no other was found, or where most clusters react. A cluster is heaped if an atom sits on top of others, or stands over 1.2 Å above one and clearly further from the slab, so an upright one counts. Any other is called flat, and can be tilted, puckered or even three-dimensional. Either may be a saddle. This method missed our own marks against measurements. In r²SCAN+rVV10, dimers' binding on metals had a median error of 47% (0.09 eV; always guessing the measured median gives 34%), too strong in 6 of 14, with the right sign in 10 of 11 changes over 0.1 eV. Lone atoms' binding, nearly all on metals, had a median error of 26% (0.53 eV; always guessing the measured median gives 15%), too strong in 21 of 26, with the right sign in 48 of 62 changes over 0.1 eV. Whether the flat cluster of six is the lower gave the observed wetting in 50 of 59 pairs, and wrongly said 'wets' in 9 and 'does not wet' in 0, while guessing that metals alone are wetted gets 50. No nitride, silica or passivated face was among these. The search can miss a form's lowest cluster, and the slab, its mesh or a sheet's cell can be too small. A search of twice the effort from another seed, on 25 random pairs whose surface mostly stays intact, ended over 0.1 eV lower for 8 of 129 structures and as much higher for 1 (by at most 1.2 eV, or 11% of that one's binding against free atoms). It found 6 forms that the first hadn't, and missed 3. With a denser mesh (and a metal one layer thicker) or a wider sheet, the binding per atom of 12 clusters of four against free atoms moved by at most 0.09 eV (2%). Heaped less flat moved by at most 0.11 eV (10% of its mean size), but for one case whose new search missed the lowest heap, by 2.0 eV."], "members": [{"member": "Ag", "note": "Its heaped form reaches 1.2 Å deeper than the flat one, into the surface or a hollow of it, and so isn't a mound on top. In PBEsol and rev-vdW-DF2 its lone adatom is another, from a wider search. Its own record lists doubts.", "r²SCAN+rVV10": 0.69, "PBEsol": 0.59, "rev-vdW-DF2": 0.49, "HSE06+D3(BJ)": 0.63}, {"member": "Au", "note": "In PBEsol and rev-vdW-DF2 its lone adatom is another, from a wider search. Its own record lists doubts.", "r²SCAN+rVV10": 1.91, "PBEsol": 1.54, "rev-vdW-DF2": 1.59, "HSE06+D3(BJ)": 1.64}, {"member": "Cu", "note": "The cluster that the energies use lies wholly beneath the slab's top layer, so they say nothing of how the metal binds to this surface or wets it. In rev-vdW-DF2 its lone adatom is another, from a wider search. Its own record lists doubts.", "r²SCAN+rVV10": 0.48, "PBEsol": 0.67, "rev-vdW-DF2": 0.39, "HSE06+D3(BJ)": 0.4}, {"member": "Sb", "note": "Its own record lists doubts.", "r²SCAN+rVV10": 2.76, "PBEsol": 2.56, "HSE06+D3(BJ)": 2.84}], "agreement": {"margin": 0.05, "all methods": {"on_each_member's_sign": {"agree": 4, "disagree": 0}, "on_each_pair's_order": {"agree": 5, "disagree": 1}}, "PBEsol against r²SCAN+rVV10": {"on_each_member's_sign": {"agree": 4, "disagree": 0}, "on_each_pair's_order": {"agree": 5, "disagree": 1}, "mean_difference": -0.12, "mean_absolute_difference_as_percent_of_the_mean_size": 14.7, "mean_absolute_difference_in_changes_between_members_as_percent_of_their_mean_size": 22.1}, "HSE06+D3(BJ) against r²SCAN+rVV10": {"on_each_member's_sign": {"agree": 4, "disagree": 0}, "on_each_pair's_order": {"agree": 6, "disagree": 0}, "mean_difference": -0.0825, "mean_absolute_difference_as_percent_of_the_mean_size": 8.4, "mean_absolute_difference_in_changes_between_members_as_percent_of_their_mean_size": 13.3}, "rev-vdW-DF2 against r²SCAN+rVV10": {"on_each_member's_sign": {"agree": 3, "disagree": 0}, "on_each_pair's_order": {"agree": 3, "disagree": 0}, "mean_difference": -0.203, "mean_absolute_difference_as_percent_of_the_mean_size": 19.8, "mean_absolute_difference_in_changes_between_members_as_percent_of_their_mean_size": 16.1}}}, {"quantity": "binding per atom, against lone adatoms, in eV", "methods_and_checks": ["Slab DFT in our DFT code, on the lowest flat and heaped clusters that a search with learned potentials and DFT found. Each semilocal method relaxed those, and any hybrid's or VASP's values are single points. A positive binding is a gain. One that breaks or much stretches a bond of the slab counts as reacted, and is used only where no other was found, or where most clusters react. A cluster is heaped if an atom sits on top of others, or stands over 1.2 Å above one and clearly further from the slab, so an upright one counts. Any other is called flat, and can be tilted, puckered or even three-dimensional. Either may be a saddle. This method missed our own marks against measurements. In r²SCAN+rVV10, dimers' binding on metals had a median error of 47% (0.09 eV; always guessing the measured median gives 34%), too strong in 6 of 14, with the right sign in 10 of 11 changes over 0.1 eV. Lone atoms' binding, nearly all on metals, had a median error of 26% (0.53 eV; always guessing the measured median gives 15%), too strong in 21 of 26, with the right sign in 48 of 62 changes over 0.1 eV. Whether the flat cluster of six is the lower gave the observed wetting in 50 of 59 pairs, and wrongly said 'wets' in 9 and 'does not wet' in 0, while guessing that metals alone are wetted gets 50. No nitride, silica or passivated face was among these. The search can miss a form's lowest cluster, and the slab, its mesh or a sheet's cell can be too small. A search of twice the effort from another seed, on 25 random pairs whose surface mostly stays intact, ended over 0.1 eV lower for 8 of 129 structures and as much higher for 1 (by at most 1.2 eV, or 11% of that one's binding against free atoms). It found 6 forms that the first hadn't, and missed 3. With a denser mesh (and a metal one layer thicker) or a wider sheet, the binding per atom of 12 clusters of four against free atoms moved by at most 0.09 eV (2%). Heaped less flat moved by at most 0.11 eV (10% of its mean size), but for one case whose new search missed the lowest heap, by 2.0 eV."], "members": [{"member": "Ag", "note": "Its heaped form reaches 1.2 Å deeper than the flat one, into the surface or a hollow of it, and so isn't a mound on top. In PBEsol and rev-vdW-DF2 its lone adatom is another, from a wider search. Its own record lists doubts.", "r²SCAN+rVV10": 0.23, "PBEsol": 0.14, "rev-vdW-DF2": 0.1, "HSE06+D3(BJ)": 0.29}, {"member": "Al", "note": "Its own record lists doubts.", "r²SCAN+rVV10": 0.63, "PBEsol": 0.59, "rev-vdW-DF2": 0.63, "HSE06+D3(BJ)": 0.69}, {"member": "Au", "note": "In PBEsol and rev-vdW-DF2 its lone adatom is another, from a wider search. Its own record lists doubts.", "r²SCAN+rVV10": 0.09, "PBEsol": -0.08, "rev-vdW-DF2": -0.03, "HSE06+D3(BJ)": 0.09}, {"member": "Bi", "note": "In rev-vdW-DF2 its lone adatom is another, from a wider search. Its own record lists doubts.", "r²SCAN+rVV10": 0.65, "PBEsol": 0.64, "rev-vdW-DF2": 0.41, "HSE06+D3(BJ)": 0.65}, {"member": "Co", "note": "In rev-vdW-DF2 its lone adatom is another, from a wider search. The surface reacts, and a lower structure may well have been missed.", "r²SCAN+rVV10": -0.32, "PBEsol": -0.08, "rev-vdW-DF2": -0.12, "HSE06+D3(BJ)": -0.57}, {"member": "Cu", "note": "The cluster that the energies use lies wholly beneath the slab's top layer, so they say nothing of how the metal binds to this surface or wets it. In rev-vdW-DF2 its lone adatom is another, from a wider search. Its own record lists doubts.", "r²SCAN+rVV10": -0.01, "PBEsol": -0.06, "rev-vdW-DF2": -0.1, "HSE06+D3(BJ)": 0.15}, {"member": "Fe", "note": "In r²SCAN+rVV10 the lone adatom has sunk into the surface, while 1 of the 2 atoms of the cluster that the energies use lies over 1.5 Å higher. So its bindings against lone adatoms include the cost of bringing those up, and don't say how atoms bind when they meet on top of the surface. The surface reacts, and a lower structure may well have been missed.", "r²SCAN+rVV10": -0.34, "PBEsol": -0.6, "rev-vdW-DF2": -0.35, "HSE06+D3(BJ)": -0.45}, {"member": "In", "note": "In rev-vdW-DF2 its lone adatom is another, from a wider search. Its own record lists doubts.", "r²SCAN+rVV10": 0.33, "PBEsol": 0.24, "rev-vdW-DF2": 0.09, "HSE06+D3(BJ)": 0.35}, {"member": "Ir", "note": "The surface reacts, and a lower structure may well have been missed.", "r²SCAN+rVV10": 0.01, "PBEsol": -0.03, "rev-vdW-DF2": 0.01, "HSE06+D3(BJ)": 0.17}, {"member": "Mg", "note": "Its flat form's atoms differ in height by 1.3 Å, so that form isn't a level layer. Its own record lists doubts.", "r²SCAN+rVV10": 0.05, "PBEsol": 0.01, "rev-vdW-DF2": 0.04, "HSE06+D3(BJ)": 0.1}, {"member": "Mn", "note": "In r²SCAN+rVV10 the lone adatom has sunk into the surface, while 2 of the 2 atoms of the cluster that the energies use lie over 1.5 Å higher. So its bindings against lone adatoms include the cost of bringing those up, and don't say how atoms bind when they meet on top of the surface. The surface reacts, and a lower structure may well have been missed.", "r²SCAN+rVV10": -0.29, "PBEsol": -0.82, "rev-vdW-DF2": -0.52, "HSE06+D3(BJ)": -0.05}, {"member": "Nb", "note": "A reacted structure lies 0.8 eV lower in r²SCAN+rVV10. Its own record lists doubts.", "r²SCAN+rVV10": -0.27, "PBEsol": -0.16, "rev-vdW-DF2": -0.14, "HSE06+D3(BJ)": -0.11}, {"member": "Ni", "note": "The cluster that the energies use lies wholly beneath the slab's top layer, so they say nothing of how the metal binds to this surface or wets it. The surface reacts, and a lower structure may well have been missed.", "r²SCAN+rVV10": -0.38, "PBEsol": -0.35, "rev-vdW-DF2": -0.3, "HSE06+D3(BJ)": -0.5}, {"member": "Pd", "note": "The cluster that the energies use lies wholly beneath the slab's top layer, so they say nothing of how the metal binds to this surface or wets it. The surface reacts, and a lower structure may well have been missed.", "r²SCAN+rVV10": -0.14, "PBEsol": -0.16, "rev-vdW-DF2": -0.11, "HSE06+D3(BJ)": -0.05}, {"member": "Pt", "note": "The surface reacts, and a lower structure may well have been missed.", "r²SCAN+rVV10": 0.06, "PBEsol": 0.16, "rev-vdW-DF2": 0.01, "HSE06+D3(BJ)": 0.18}, {"member": "Re", "note": "The cluster that the energies use lies wholly beneath the slab's top layer, so they say nothing of how the metal binds to this surface or wets it. The surface reacts, and a lower structure may well have been missed.", "r²SCAN+rVV10": -0.05, "PBEsol": -0.23, "rev-vdW-DF2": -0.11, "HSE06+D3(BJ)": 0.01}, {"member": "Rh", "note": "The cluster that the energies use lies wholly beneath the slab's top layer, so they say nothing of how the metal binds to this surface or wets it. The surface reacts, and a lower structure may well have been missed.", "r²SCAN+rVV10": -0.33, "PBEsol": -0.49, "rev-vdW-DF2": -0.39, "HSE06+D3(BJ)": -0.21}, {"member": "Ru", "note": "The cluster that the energies use lies wholly beneath the slab's top layer, so they say nothing of how the metal binds to this surface or wets it. The surface reacts, and a lower structure may well have been missed.", "r²SCAN+rVV10": -0.69, "PBEsol": -0.67, "rev-vdW-DF2": -0.54, "HSE06+D3(BJ)": -0.52}, {"member": "Sb", "note": "Its own record lists doubts.", "r²SCAN+rVV10": 0.63, "PBEsol": 0.62, "rev-vdW-DF2": 0.38, "HSE06+D3(BJ)": 0.64}, {"member": "Sn", "note": "Its own record lists doubts.", "r²SCAN+rVV10": 0.34, "rev-vdW-DF2": 0.26, "HSE06+D3(BJ)": 0.27}, {"member": "Ta", "note": "The cluster that the energies use lies wholly beneath the slab's top layer, so they say nothing of how the metal binds to this surface or wets it. The surface reacts, and a lower structure may well have been missed.", "r²SCAN+rVV10": -0.15, "PBEsol": -0.1, "rev-vdW-DF2": -0.01, "HSE06+D3(BJ)": -0.14}, {"member": "Ti", "note": "In r²SCAN+rVV10 the lone adatom has sunk into the surface, while 2 of the 2 atoms of the cluster that the energies use lie over 1.5 Å higher. So its bindings against lone adatoms include the cost of bringing those up, and don't say how atoms bind when they meet on top of the surface. The surface reacts, and a lower structure may well have been missed.", "r²SCAN+rVV10": -0.19, "PBEsol": -0.4, "rev-vdW-DF2": -0.32, "HSE06+D3(BJ)": -0.48}, {"member": "W", "note": "The cluster that the energies use lies wholly beneath the slab's top layer, so they say nothing of how the metal binds to this surface or wets it. In PBEsol a structure is from another search. The surface reacts, and a lower structure may well have been missed.", "r²SCAN+rVV10": 0.24, "PBEsol": 0.08, "rev-vdW-DF2": 0.21, "HSE06+D3(BJ)": 0.24}, {"member": "Zn", "note": "Its own record lists doubts.", "r²SCAN+rVV10": 0.12, "PBEsol": 0.18, "rev-vdW-DF2": 0.03, "HSE06+D3(BJ)": 0.13}]}, {"quantity": "energy per atom over the bulk metal, in eV", "methods_and_checks": ["Slab DFT in our DFT code, on the lowest flat and heaped clusters that a search with learned potentials and DFT found. Each semilocal method relaxed those, and any hybrid's or VASP's values are single points. A positive binding is a gain. One that breaks or much stretches a bond of the slab counts as reacted, and is used only where no other was found, or where most clusters react. A cluster is heaped if an atom sits on top of others, or stands over 1.2 Å above one and clearly further from the slab, so an upright one counts. Any other is called flat, and can be tilted, puckered or even three-dimensional. Either may be a saddle. This method missed our own marks against measurements. In r²SCAN+rVV10, dimers' binding on metals had a median error of 47% (0.09 eV; always guessing the measured median gives 34%), too strong in 6 of 14, with the right sign in 10 of 11 changes over 0.1 eV. Lone atoms' binding, nearly all on metals, had a median error of 26% (0.53 eV; always guessing the measured median gives 15%), too strong in 21 of 26, with the right sign in 48 of 62 changes over 0.1 eV. Whether the flat cluster of six is the lower gave the observed wetting in 50 of 59 pairs, and wrongly said 'wets' in 9 and 'does not wet' in 0, while guessing that metals alone are wetted gets 50. No nitride, silica or passivated face was among these. The search can miss a form's lowest cluster, and the slab, its mesh or a sheet's cell can be too small. A search of twice the effort from another seed, on 25 random pairs whose surface mostly stays intact, ended over 0.1 eV lower for 8 of 129 structures and as much higher for 1 (by at most 1.2 eV, or 11% of that one's binding against free atoms). It found 6 forms that the first hadn't, and missed 3. With a denser mesh (and a metal one layer thicker) or a wider sheet, the binding per atom of 12 clusters of four against free atoms moved by at most 0.09 eV (2%). Heaped less flat moved by at most 0.11 eV (10% of its mean size), but for one case whose new search missed the lowest heap, by 2.0 eV."], "members": [{"member": "Ag", "note": "Its heaped form reaches 1.2 Å deeper than the flat one, into the surface or a hollow of it, and so isn't a mound on top. In PBEsol and rev-vdW-DF2 its lone adatom is another, from a wider search. Its own record lists doubts.", "r²SCAN+rVV10": 0.62, "PBEsol": 0.61, "rev-vdW-DF2": 0.55}, {"member": "Al", "note": "Its own record lists doubts.", "r²SCAN+rVV10": 0.1, "PBEsol": 0.22, "rev-vdW-DF2": 0.09}, {"member": "Au", "note": "In PBEsol and rev-vdW-DF2 its lone adatom is another, from a wider search. Its own record lists doubts.", "r²SCAN+rVV10": 0.59, "PBEsol": 0.66, "rev-vdW-DF2": 0.47}, {"member": "Co", "note": "In rev-vdW-DF2 its lone adatom is another, from a wider search. The surface reacts, and a lower structure may well have been missed.", "r²SCAN+rVV10": 0.8, "PBEsol": 0.26, "rev-vdW-DF2": 0.45}, {"member": "Cu", "note": "The cluster that the energies use lies wholly beneath the slab's top layer, so they say nothing of how the metal binds to this surface or wets it. In rev-vdW-DF2 its lone adatom is another, from a wider search. Its own record lists doubts.", "r²SCAN+rVV10": 0.7, "PBEsol": 0.54, "rev-vdW-DF2": 0.62}, {"member": "Fe", "note": "The surface reacts, and a lower structure may well have been missed.", "r²SCAN+rVV10": 1.07, "PBEsol": 1.0, "rev-vdW-DF2": 1.07}, {"member": "Ir", "note": "The surface reacts, and a lower structure may well have been missed.", "r²SCAN+rVV10": 0.72, "PBEsol": 0.52, "rev-vdW-DF2": 0.5}, {"member": "Mg", "note": "Its flat form's atoms differ in height by 1.3 Å, so that form isn't a level layer. Its own record lists doubts.", "r²SCAN+rVV10": -0.16, "PBEsol": -0.08, "rev-vdW-DF2": -0.18}, {"member": "Nb", "note": "A reacted structure lies 0.8 eV lower in r²SCAN+rVV10. Its own record lists doubts.", "r²SCAN+rVV10": 1.32, "PBEsol": 1.35, "rev-vdW-DF2": 1.36}, {"member": "Ni", "note": "The cluster that the energies use lies wholly beneath the slab's top layer, so they say nothing of how the metal binds to this surface or wets it. The surface reacts, and a lower structure may well have been missed.", "r²SCAN+rVV10": 0.43, "PBEsol": 0.17, "rev-vdW-DF2": 0.32}, {"member": "Pd", "note": "The cluster that the energies use lies wholly beneath the slab's top layer, so they say nothing of how the metal binds to this surface or wets it. The surface reacts, and a lower structure may well have been missed.", "r²SCAN+rVV10": 0.1, "PBEsol": -0.15, "rev-vdW-DF2": -0.01}, {"member": "Pt", "note": "The surface reacts, and a lower structure may well have been missed.", "r²SCAN+rVV10": 0.12, "PBEsol": -0.01, "rev-vdW-DF2": 0.01}, {"member": "Re", "note": "The cluster that the energies use lies wholly beneath the slab's top layer, so they say nothing of how the metal binds to this surface or wets it. The surface reacts, and a lower structure may well have been missed.", "r²SCAN+rVV10": 1.7, "PBEsol": 1.52, "rev-vdW-DF2": 1.56}, {"member": "Rh", "note": "The cluster that the energies use lies wholly beneath the slab's top layer, so they say nothing of how the metal binds to this surface or wets it. The surface reacts, and a lower structure may well have been missed.", "r²SCAN+rVV10": 0.07, "PBEsol": -0.14, "rev-vdW-DF2": -0.03}, {"member": "Ru", "note": "The cluster that the energies use lies wholly beneath the slab's top layer, so they say nothing of how the metal binds to this surface or wets it. The surface reacts, and a lower structure may well have been missed.", "r²SCAN+rVV10": 1.01, "PBEsol": 0.69, "rev-vdW-DF2": 0.86}, {"member": "Ta", "note": "The cluster that the energies use lies wholly beneath the slab's top layer, so they say nothing of how the metal binds to this surface or wets it. The surface reacts, and a lower structure may well have been missed.", "r²SCAN+rVV10": 1.16, "PBEsol": 0.94, "rev-vdW-DF2": 0.95}, {"member": "Ti", "note": "The surface reacts, and a lower structure may well have been missed.", "r²SCAN+rVV10": -0.06, "PBEsol": 0.05, "rev-vdW-DF2": 0.06}, {"member": "W", "note": "The cluster that the energies use lies wholly beneath the slab's top layer, so they say nothing of how the metal binds to this surface or wets it. In PBEsol a structure is from another search. The surface reacts, and a lower structure may well have been missed.", "r²SCAN+rVV10": 1.67, "PBEsol": 1.42, "rev-vdW-DF2": 1.46}, {"member": "Zn", "note": "Its own record lists doubts.", "r²SCAN+rVV10": 0.31, "PBEsol": 0.33, "rev-vdW-DF2": 0.22}], "agreement": {"margin": 0.04, "all methods": {"on_each_member's_sign": {"agree": 15, "disagree": 3, "too_close_to_tell": 1}, "on_each_pair's_order": {"agree": 142, "disagree": 18, "too_close_to_tell": 11}}, "PBEsol against r²SCAN+rVV10": {"on_each_member's_sign": {"agree": 15, "disagree": 3, "too_close_to_tell": 1}, "on_each_pair's_order": {"agree": 144, "disagree": 17, "too_close_to_tell": 10}, "mean_difference": -0.125, "mean_absolute_difference_as_percent_of_the_mean_size": 25.4, "mean_absolute_difference_in_changes_between_members_as_percent_of_their_mean_size": 30.1}, "rev-vdW-DF2 against r²SCAN+rVV10": {"on_each_member's_sign": {"agree": 15, "disagree": 1, "too_close_to_tell": 3}, "on_each_pair's_order": {"agree": 151, "disagree": 8, "too_close_to_tell": 12}, "mean_difference": -0.102, "mean_absolute_difference_as_percent_of_the_mean_size": 17.8, "mean_absolute_difference_in_changes_between_members_as_percent_of_their_mean_size": 17.9}}}]}